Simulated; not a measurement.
{"material": "P6₃/mmc Ti₂AlN(0001) on P6₃22 BaAl₂O₄(0001)", "family": "metals on semiconductors and insulators", "design": {"substrate": "BaAl2O4", "film": "Ti2AlN", "fit": 1}, "method": "One abrupt interface between two stoichiometric slabs in vacuum, at 0 K, with the film strained to the substrate. Indices are on the axes of each space group's standard setting. Each crystal was relaxed beforehand in r²SCAN+rVV10 in VASP. The learned potential PET-MAD ranked its faces and endings, and with D3 chose the arrangement, and but for magnetic metals and some other magnets set the film's thinning and inner displacements and each slab's far face, which DFT holds as they are. r²SCAN+rVV10 in our DFT code (PAW, 480 eV, dipole correction) relaxed up to 6 Å on each side of the interface, and the same atoms of each slab alone, for up to three pairs of endings. The values are those of the pair with the highest work of separation less the cost of its two cuts, which is the potential's less what the bare slabs gain in DFT. Band edges are those of the unstrained bulk crystals in HSE06, plus any spin–orbit shift from r²SCAN in VASP, lined up by the atoms' potentials in each slab's middle, and followed to the interface along any field there.", "check_against_measurements": {"summary": "The barriers were compared with published measurements on 249 pairs, whatever face was measured and with a pair's two barriers related by its measured gap, and were 0.45 eV off for electrons and 0.53 for holes (root mean square), with the largest misses on wide gaps. Their differences between two substrates under one metal beat predicting none, though for electrons only narrowly without the gaps of over 5 eV, but those between two metals on one substrate didn't: they were 0.44 eV off against 0.38, though 70% of those measured at 0.2 eV or more had the right sign. The works were compared with those of 62 pairs, mostly from liquid drops on ceramics or glass and then raised by 28% (the median by which the solid metals' calculated surface energies exceed their liquids' measured surface tensions), and were 0.76 J/m² too high on average, most of all on nitrides, SiC and diamond, and their differences were worse than predicting none (1.04 against 0.54 J/m²). The dipole is unchecked. Where two metals' barriers were calculated to differ by 0.65 eV or more, the measured difference was typically a third of that, so a ranking of metals is the calculation's, and may not hold in real contacts. The 25 electron barriers that were calculated at 0.6 eV or less, with 1.5 eV or more for holes, were 0.5 eV too low on average. About a fifth of the library was added after this comparison: most of its magnets, ordered alloys and semimetals, every crystal of over 24 atoms, and those with Pr, Nd or a noble gas. Eleven electron barriers with those metals, seven of them Cr's, were then 0.77 eV off, or 0.43 without Cr on BN, which was 2.2 eV too low. Three more were stopped unfinished.", "properties": {"electron barrier": {"bar": "missed, with an error in a change of substrate of 0.63 eV, against a bar of 0.40 and 1.31 for predicting no change", "least_change_taken_as_resolved": "0.65 eV"}, "hole barrier": {"bar": "missed, with an error in a change of substrate of 0.80 eV, against a bar of 0.40 and 1.71 for predicting no change", "least_change_taken_as_resolved": "0.8 eV"}}, "failed": {"a barrier's change between two metals on one substrate": "an error of 0.44 eV, against a bar of 0.40 and 0.38 for predicting no change", "work of separation": "an error in a change of 1.04 J/m², against a bar of 0.45 and 0.54 for predicting no change"}}, "known_limit": "Against measurements of liquid metals on crystals with a gap, this method's works of separation did worse than predicting no change. They are those of ideal, clean faces, and can be many times the measured ones, above all on diamond, SiC and nitrides.", "warnings": ["Nothing tests how far the two crystals would react in time, or whether this interface could be grown. Other faces, endings or oxygen contents can give very different values."], "substrate": {"formula": "BaAl2O4", "space_group": "P6_322", "lattice_lengths_A": [5.183, 5.183, 8.867], "face": "(0001)", "cells_in_the_ending": 1, "outer_planes_before_relaxing": "Al, O₃ at 0.5 Å, Al at 1.0 Å, BaO at 2.7 Å", "on_the_relaxed_bare_face": "each element's outermost atom lies at a depth of 0.0 Å for Al, 0.2 Å for O and 2.4 Å for Ba", "hse06_gap_eV": 5.63, "r2scan_rvv10_gap_without_spin_orbit_coupling_eV": 4.43, "spin_orbit_coupling_included": true, "bare_ionisation_energy_eV": 7.17, "bare_electron_affinity_eV": 1.54}, "film": {"formula": "Ti2AlN", "space_group": "P6_3/mmc", "lattice_lengths_A": [2.975, 2.975, 13.605], "face": "(0001)", "cells_in_the_ending": 1, "outer_planes_before_relaxing": "Ti, N at 1.2 Å, Ti at 2.3 Å", "on_the_relaxed_bare_face": "each element's outermost atom lies at a depth of 0.0 Å for Ti, 1.1 Å for N and 4.5 Å for Al", "note": "The lattice lengths are the unstrained crystal's, and the bare levels the strained film's.", "bare_work_function_eV": 4.89}, "fit": "3 cells of Ti₂AlN(0001) on 1 of BaAl₂O₄(0001), with [1-100] along [11-20], in 23.3 Å² and 59 atoms; the film is strained by +0.6% and +0.6% in the plane and −0.3% along its normal", "values": {"electron_barrier_eV": 1.06, "hole_barrier_eV": 4.57, "work_of_separation_J_per_m2": 2.35, "shortest_distance_across_A": 2.28, "interface_dipole_eV": 2.28}, "standard_errors": {}, "definitions": {"electron_barrier_eV": "The substrate's conduction edge less the Fermi level.", "hole_barrier_eV": "The Fermi level less the substrate's valence edge.", "work_of_separation_J_per_m2": "The energy to part the interface into two relaxed slabs, with the film still strained.", "shortest_distance_across_A": "The shortest distance between an atom of the substrate and one of the film.", "interface_dipole_eV": "How far joining raises the film's levels against the substrate's, from where a common vacuum level puts them."}, "search": ["the learned potential PET-MAD, with D3's dispersion, relaxed 64 placings of 4 pairs of endings, and has a work of separation of 2.91 J/m² for this one", "BaAl₂O₄ ends, before relaxing and in one cell of its face, in Al, O₃ at 0.5 Å, Al at 1.0 Å, BaO at 2.7 Å", "Ti₂AlN ends, before relaxing and in one cell of its face, in Ti, N at 1.2 Å, Ti at 2.3 Å"], "other_endings": ["in the same DFT with Ti₂AlN ending in Al, Ti at 2.2 Å, which ranks 0.56 J/m² behind: electron barrier 0.79 eV, hole barrier 4.84 eV, dipole +1.71 eV and work of separation 1.77 J/m², with a bare work function of 4.04 eV for Ti₂AlN and Al–O nearest across (its joined cell's furthest atom, of O, moved 1.43 Å; less sure, for a rearranged joined cell)", "in the same DFT with BaAl₂O₄ ending in BaO, Al at 1.7 Å, O₃ at 2.2 Å, Al at 2.7 Å, which ranks 1.00 J/m² behind: electron barrier 0.71 eV, hole barrier 4.93 eV, dipole +3.63 eV and work of separation 1.35 J/m², with a bare ionisation energy of 6.19 eV for BaAl₂O₄ and Ti–O nearest across (its joined cell's furthest atom, of Ti, moved 0.34 Å)"], "bonding": "shortest distance across 2.28 Å (Ti–O, the film's atom first); contacts within 1.17 times their covalent radii and 0.7 Å of both atoms' shortest: Ti–O 12.9 per nm² at 2.28–2.30 Å, Ti–Al 12.9 per nm² at 2.63 Å", "structure": {"cell_A": [[5.183, 0.0, 0.0], [-2.592, 4.489, 0.0], [0.0, 0.0, 48.0]], "symbols": "Ba O Al O O O Al Ba O Al O O O Al Ba O Al O O O Al Ba O Al O O O Al Ba O Al O O O Al Al Ti N Ti Al Ti N Ti Al Ti N Ti Al Ti N Ti Al Ti N Ti Al Ti N Ti", "substrate_atoms": 35, "positions_from_the_learned_potential_A": [[2.59, 4.49, 7.49], [2.6, 1.5, 7.23], [2.59, 1.5, 8.96], [3.5, 2.91, 9.54], [0.91, 1.58, 9.54], [3.36, 0.01, 9.55], [-0.0, 2.99, 10.02], [5.18, 0.0, 11.76], [0.0, 2.99, 11.76], [-0.0, 2.99, 13.5], [1.82, 0.0, 13.98], [-0.91, 1.58, 13.98], [1.68, 2.91, 13.98], [2.59, 1.5, 14.46], [0.0, 0.0, 16.2], [2.59, 1.5, 16.2], [2.59, 1.5, 17.94], [-1.68, 2.91, 18.41], [0.91, 1.58, 18.41], [3.36, 0.0, 18.41], [-0.0, 2.99, 18.89], [0.0, 0.0, 20.63], [-0.0, 2.99, 20.63], [-0.0, 2.99, 22.37], [1.82, 0.0, 22.85], [-0.91, 1.58, 22.85], [1.68, 2.91, 22.85], [2.59, 1.5, 23.32], [2.59, 4.48, 24.98], [2.59, 1.5, 25.07], [2.59, 1.49, 26.81], [3.46, 2.95, 27.26], [0.88, 1.52, 27.24], [3.41, 0.0, 27.25], [-0.0, 2.99, 27.55], [-0.0, 3.0, 40.77], [0.86, 1.49, 38.54], [1.72, 2.99, 37.38], [-0.0, 2.99, 36.22], [0.86, 1.49, 34.02], [-0.01, 2.99, 31.82], [1.71, 2.99, 30.68], [0.89, 1.5, 29.49], [-0.0, 0.01, 40.77], [3.45, 2.99, 38.54], [-0.87, 4.49, 37.38], [2.59, 4.48, 36.22], [3.45, 2.99, 34.02], [2.59, 4.48, 31.8], [-0.86, 4.47, 30.68], [3.44, 2.96, 29.49], [2.59, 1.5, 40.77], [0.86, 4.49, 38.54], [4.31, 1.49, 37.38], [2.59, 1.49, 36.22], [0.86, 4.48, 34.02], [2.59, 1.49, 31.81], [-0.86, 1.5, 30.68], [3.43, 0.01, 29.49]], "relaxed_positions_A": [[2.59, 4.49, 7.49], [2.6, 1.5, 7.23], [2.59, 1.5, 8.96], [3.5, 2.91, 9.54], [0.91, 1.58, 9.54], [3.36, 0.01, 9.55], [-0.0, 2.99, 10.02], [5.18, 0.0, 11.76], [0.0, 2.99, 11.76], [0.0, 2.99, 13.5], [1.82, 0.0, 13.98], [-0.91, 1.58, 13.98], [1.68, 2.91, 13.98], [2.59, 1.5, 14.46], [0.0, 0.0, 16.2], [2.59, 1.5, 16.2], [2.59, 1.5, 17.94], [-1.68, 2.91, 18.41], [0.91, 1.58, 18.41], [3.36, 0.0, 18.41], [0.0, 2.99, 18.89], [0.0, 0.0, 20.63], [0.0, 2.99, 20.63], [0.0, 2.99, 22.37], [1.82, 0.0, 22.85], [-0.91, 1.58, 22.85], [1.68, 2.91, 22.85], [2.59, 1.5, 23.34], [2.59, 4.49, 25.02], [2.59, 1.5, 25.09], [2.59, 1.49, 26.86], [3.47, 2.98, 27.19], [0.85, 1.51, 27.18], [3.43, -0.02, 27.18], [-0.0, 2.99, 27.5], [-0.01, 3.0, 40.77], [0.86, 1.5, 38.54], [1.72, 2.99, 37.37], [-0.01, 2.99, 36.22], [0.86, 1.49, 34.02], [-0.01, 2.99, 31.77], [1.71, 2.99, 30.63], [0.9, 1.5, 29.48], [-0.01, 0.01, 40.77], [3.45, 2.99, 38.54], [-0.87, 4.49, 37.37], [2.58, 4.49, 36.22], [3.45, 2.99, 34.02], [2.59, 4.49, 31.77], [-0.86, 4.47, 30.63], [3.44, 2.96, 29.47], [2.59, 1.5, 40.77], [0.86, 4.49, 38.54], [4.31, 1.49, 37.37], [2.58, 1.49, 36.22], [0.86, 4.48, 34.02], [2.59, 1.49, 31.78], [-0.86, 1.51, 30.63], [3.43, 0.03, 29.47]], "largest_force_eV_per_A": 0.029}, "run_times": ["structure search with the learned potential PET-MAD and D3 (59 atoms): 259 s on 16 vCPUs (AMD EPYC).", "r²SCAN+rVV10 potentials and edges of a bulk crystal in our DFT code (14 atoms): 6 s on 16 vCPUs (AMD EPYC).", "HSE06 band edges of a bulk crystal in our DFT code (14 atoms): 11 s on 16 vCPUs (AMD EPYC).", "r²SCAN+rVV10 relaxation of a slab in our DFT code, 7 runs (24 to 59 atoms): 38 to 186 s each on 16 vCPUs (Intel Xeon).", "r²SCAN+rVV10 single point of a slab in our DFT code, 7 runs (24 to 59 atoms): 22 to 166 s each on 16 vCPUs (AMD EPYC, Intel Xeon)."]}